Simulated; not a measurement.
{"property": "energy of slip along a plane", "host": "TiN", "host_structure": "rock-salt", "slip": "slip by 1/2[1 -1 0] on (1 1 0)", "condition": "+2% of biaxial strain", "series": ["The slip by 1/2[1 -1 0] on (1 1 0) in rock-salt TiN, by biaxial strain"], "definition": "It's the generalised stacking-fault energy: the excess over the perfect crystal, for each unit of area, as the crystal above a plane slips on that below. Its highest value is the unstable fault energy, and isn't a dislocation's Peierls barrier. On the straight path the atoms and the cell relax only along the normal. Its second half mirrors its first. No atom relaxes along the vector, and the plane keeps its smallest cell, so a lower route may exist. The strain lies in the fault's plane, and the crystal is free along the normal.", "method": "r²SCAN, with plane waves and PAW, in a leaning periodic cell of 30 atoms with no vacuum, and one slip plane in its 22 Å. The learned potential PET-MAD mapped 121 shifts, up to 1.1 Å to either side of the straight path, in the unstrained neutral crystal. It found no route over 4% lower, and r²SCAN's top fell by under 2% when it was shaken and freed sideways. The plane waves faded out smoothly about a cutoff of 510 eV, with Gaussian smearing of 0.2 eV, and energies are taken to zero width. It was relaxed on 11×8×1 k-points, and its energy is on 18×13×2 (generalised). The DFT code's search for lower electronic states ran on each final structure, and included magnetic ones. PBEsol, RPBE and LDA repeated the highest points as single points on r²SCAN's structures, at 480, 480 and 480 eV. The structures were scaled by 0.993 for PBEsol, 1.010 for RPBE and 0.986 for LDA, which brings the pure host to that functional's own volume. There is no spin–orbit coupling, and no vibration or temperature. Neighbours are listed out to 2.58 Å, or to 1.22 times the nearest one's distance if that is more.", "known_errors": "The energy of slip hasn't been checked against measurements. Cells half as long again moved six curves' tops by 0.3% on average. A search on a wider grid, with about four times the points, found no lower unbroken path for any of 20 curves drawn at random. The effect of strain or of carriers hasn't been checked against measurements.", "geometry_r2SCAN": {"vector_in_the_printed_cells_ang": [3.053, 0.0, 0.0], "its_length_ang": 3.053, "gap_between_the_atomic_planes_ang": 1.48}, "straight_path": {"highest_energy_mJ_per_m2": {"r2SCAN": 1304, "PBEsol": 1420, "RPBE": 1066, "LDA": 1536}, "agreement": "The methods agree on the sign. They span 470, or 35% of their mean size.", "its_share_of_the_vector": 0.42, "steepest_slope_r2SCAN_GPa": 21.97, "curve_r2SCAN": {"share_of_the_vector": [0.083, 0.167, 0.25, 0.333, 0.417, 0.5], "energy_mJ_per_m2": [324, 853, 1169, 1285, 1304, 1302], "restoring_stress_GPa": [21.18, 17.33, 7.83, 1.98, -0.02, 0.0], "expansion_along_the_normal_ang": [0.05, 0.15, 0.25, 0.31, 0.35, 0.36], "shortest_distance_across_the_plane_ang": ["Ti–N 2.01", "Ti–N 2.00", "Ti–N 1.99", "N–Ti 1.99", "Ti–N 1.99", "Ti–N 1.99"]}, "at_the_highest_point_r2SCAN": {"on_the_coarser_mesh_mJ_per_m2": 1299, "nearest_inequivalent_atoms": [{"element": "N", "height_ang": 0.97, "neighbours_ang": "1 Ti at 1.988, 2 Ti at 2.071, 2 Ti at 2.159", "bader_charge_e": -1.76}, {"element": "Ti", "height_ang": 0.99, "neighbours_ang": "1 N at 1.988, 2 N at 2.046, 2 N at 2.159", "bader_charge_e": 1.78}, {"element": "N", "height_ang": 2.35, "neighbours_ang": "2 Ti at 2.046, 2 Ti at 2.147, 2 Ti at 2.159", "bader_charge_e": -1.86}, {"element": "Ti", "height_ang": 2.37, "neighbours_ang": "2 N at 2.071, 2 N at 2.143, 2 N at 2.159", "bader_charge_e": 1.86}, {"element": "Ti", "height_ang": 3.86, "neighbours_ang": "2 N at 2.129, 2 N at 2.147, 2 N at 2.159", "bader_charge_e": 1.81}, {"element": "N", "height_ang": 3.87, "neighbours_ang": "2 Ti at 2.128, 2 Ti at 2.143, 2 Ti at 2.159", "bader_charge_e": -1.84}], "cell_ang": [[3.053, 0.0, 0.0], [0.0, 4.317, 0.0], [-0.254, -2.159, 22.545]], "atoms_ang": ["Ti 1.526 2.159 0.795", "N 1.526 0.000 0.797", "Ti 0.000 0.000 2.285", "N 0.000 2.159 2.278", "Ti 1.526 2.159 3.753", "N 1.526 0.000 3.757", "Ti 0.000 0.000 5.227", "N 0.000 2.159 5.237", "Ti 1.526 2.159 6.722", "N 1.526 0.000 6.710", "Ti 0.000 0.000 8.215", "N 0.000 2.159 8.231", "Ti 1.526 2.159 9.594", "N 1.526 0.000 9.614", "Ti 1.272 0.000 11.586", "N 1.272 2.159 11.566", "Ti 2.798 2.159 12.966", "N 2.798 0.000 12.950", "Ti 1.272 0.000 14.459", "N 1.272 2.159 14.470", "Ti 2.798 2.159 15.953", "N 2.798 0.000 15.943", "Ti 1.272 0.000 17.428", "N 1.272 2.159 17.423", "Ti 2.798 2.159 18.896", "N 2.798 0.000 18.902", "Ti 1.272 0.000 20.386", "N 1.272 2.159 20.383", "Ti 2.798 2.159 21.863", "N 2.798 0.000 21.863"]}}, "perfect_crystal_r2SCAN": {"space_group": "Fm-3m (225)", "unstrained_cell_to_which_the_indices_refer": {"a_ang": 4.232, "b_ang": 4.232, "c_ang": 4.232, "alpha": 90.0, "beta": 90.0, "gamma": 90.0}, "bulk_modulus_at_fixed_shape_and_sites_GPa": 296, "stress_xx_yy_zz_GPa_tension_positive": [11.1, 12.1, 0.0], "atoms": [{"element": "Ti", "neighbours_ang": "4 N at 2.126, 2 N at 2.159", "bader_charge_e": 1.84}, {"element": "N", "neighbours_ang": "4 Ti at 2.126, 2 Ti at 2.159", "bader_charge_e": -1.84}]}, "run_times": ["r²SCAN relaxation of the perfect crystal, in the DFT code (2 atoms): 21 s on 8 vCPUs (AMD EPYC).", "a search of paths of slip on the learned potential PET-MAD (18 atoms): 31 s on 16 vCPUs (Intel Xeon).", "r²SCAN single points of the perfect crystal, in the DFT code (30 atoms): 365 s on 8 vCPUs (AMD EPYC).", "r²SCAN relaxations and single points along a slip, in the DFT code, 7 runs (30 atoms): 169 to 351 s each on 16 vCPUs (AMD EPYC).", "PBEsol search for the perfect crystal's volume, in the DFT code (2 atoms): 8 s on 8 vCPUs (AMD EPYC).", "PBEsol single points on r²SCAN's structures, in the DFT code (30 atoms): 144 s on 16 vCPUs (AMD EPYC).", "RPBE search for the perfect crystal's volume, in the DFT code (2 atoms): 6 s on 8 vCPUs (AMD EPYC).", "RPBE single points on r²SCAN's structures, in the DFT code (30 atoms): 146 s on 16 vCPUs (AMD EPYC).", "LDA search for the perfect crystal's volume, in the DFT code (2 atoms): 5 s on 8 vCPUs (AMD EPYC).", "LDA single points on r²SCAN's structures, in the DFT code (30 atoms): 130 s on 16 vCPUs (AMD EPYC)."]}